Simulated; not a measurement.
{"formula": "LiRaCuF6", "space_group": "P312", "property": "magnetic ground state among collinear orders", "method": {"name": "r²SCAN", "program": "dft", "known_error": "On insulators without a U in our tests, it told rightly whether a magnet has a net moment or is an antiferromagnet in 124 of 135, missed measured ordered moments by 0.4 μB on average, and gave an order to 9 of 22 that really have none."}, "notes": ["The moments are spins alone, and a site's is that within a sphere whose radius is about 0.4 of its atom's shortest bond.", "The values with spin–orbit coupling rest on a further run, with no atom moved and the spins started along c. All the others leave it out.", "Nearly all the compounds of Ra from which the hull is built are copies of like elements' compounds, so a missing competing phase is likelier than usual."], "caution": "Some of these results are doubtful; see the notes after them.", "structure": {"cell": {"a": 5.231, "c": 5.704}, "sites": [["Li", "1a", 0, 0, 0], ["Ra", "1d", "1/3", "2/3", 0.5], ["Cu", "1e", "2/3", "1/3", 0], ["F", "6l", 0.3526, 0.061, 0.1922]], "relaxed_in": "r²SCAN", "starting_structure": "a guess, made by putting other elements into another crystal's structure, with its cell estimated from like compounds, by learned potentials and a fit to DFT's volumes"}, "values": {"magnetic_order": "antiferromagnetic", "kind_of_order_is_decided_in_this_method": true, "net_moment_μB_per_formula_unit": 0.0, "site_moments_μB": {"Cu": [1.22, -1.22], "F": [0.12, -0.12]}, "with_spin_orbit": {"sizes_of_spin_moments_μB": {"Cu": 1.21}}, "without_it_on_the_same_k_points": {"sizes_of_spin_moments_μB": {"Cu": 1.22}}, "list_of_orders": [{"order": "the ground state's order (spins opposed in 2/3 of the Cu–Cu pairs at 5.23 Å and none at 5.70 Å)", "energy_meV_per_magnetic_atom": -0.8}, {"order": "spins opposed in 2/3 of the Cu–Cu pairs at 5.23 Å and all at 5.70 Å", "energy_meV_per_magnetic_atom": -0.7}, {"order": "spins opposed in none of the Cu–Cu pairs at 5.23 Å and all at 5.70 Å", "energy_meV_per_magnetic_atom": -0.3}, {"order": "parallel spins", "energy_meV_per_magnetic_atom": 0}]}, "ground_state": {"method": "r²SCAN", "program": "dft", "energy_above_hull_meV_per_atom": 1}, "notes_on_the_results": {"notes": ["By their coarse meshes of k-points, the list's energies can be several meV off.", "The lowest orders that were compared lie within 1 meV per magnetic atom of each other, so in this method the crystal would order only below about 10 K, if at all, unless other pairs of spins couple more strongly.", "Spins are opposed in 2/3 of the Cu–Cu pairs at 5.23 Å and in none at 5.70 Å. The spins form alternating (100) layers, 4.5 Å apart.", "This is the lowest state found from five collinear starts. The list's distances and energies, per Cu, are from rougher runs with fewer k-points, on the structure relaxed from parallel spins. With the full k-points, and relaxed only where that promised a gain, this state lies 0.8 meV per Cu below parallel spins. Relaxing this order promised next to no gain, so its structure is the one to which the parallel start relaxed. The list leaves out the state without moments, which lies at +1181.", "Without a U, the gap in r²SCAN of a compound with moments on an open d shell can be several times too narrow."]}}